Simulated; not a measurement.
{"series": "Pairs of C on a site of N with a defect on a site of Al in wurtzite AlN, at the charge +3", "what_changes": "the partner", "about": "These values are gathered from the members' own records, and the series may have further members that aren't given here. A pair of members is compared in the methods that have both. The methods disagree on it if two put it in opposite orders, each by more than any stated margin, and it's otherwise too close to tell if one is within that margin. Signs are counted likewise. A percentage is null where the mean size is within the margin. Agreement between methods doesn't show that they're right.", "quantities": [{"quantity": "the relaxation volume with the Fermi level tied to the conduction band's edge, in Å³", "methods_and_checks": ["Plane-wave PAW DFT, from supercells' stresses, with each method on its own lattice. Against measurements, and as a share of their mean size, HSE06 missed the volumes of 12 dopants in Si, Ge, GaAs and diamond by 20% on average, the pressure shifts of 16 levels in Si, Ge, GaAs and InP by 19%, and the traceless dipoles of 6 defects in Si and diamond by 26%, with every clear sign right. Most of those levels' shifts are largely the band's own. No other host was checked, and so no oxide or nitride."], "members": [{"member": "Sc on a site of Al", "HSE06": 36.0, "DD-r²SCAN": 35.3, "r²SCAN": 35.1}, {"member": "Y on a site of Al", "HSE06": 39.9, "DD-r²SCAN": 39.5, "r²SCAN": 39.4}], "agreement": {"margin": 0.7, "all methods": {"on_each_member's_sign": {"agree": 2, "disagree": 0}, "on_each_pair's_order": {"agree": 1, "disagree": 0}}, "DD-r²SCAN against HSE06": {"on_each_member's_sign": {"agree": 2, "disagree": 0}, "on_each_pair's_order": {"agree": 1, "disagree": 0}, "mean_difference": -0.55, "mean_absolute_difference_as_percent_of_the_mean_size": 1.4, "mean_absolute_difference_in_changes_between_members_as_percent_of_their_mean_size": 7.7}, "r²SCAN against HSE06": {"on_each_member's_sign": {"agree": 2, "disagree": 0}, "on_each_pair's_order": {"agree": 1, "disagree": 0}, "mean_difference": -0.7, "mean_absolute_difference_as_percent_of_the_mean_size": 1.8, "mean_absolute_difference_in_changes_between_members_as_percent_of_their_mean_size": 10.3}}}]}